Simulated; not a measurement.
{"subject": "a clean grain boundary", "material": "TaN (WC type)", "boundary": "(42-63) twin boundary", "method": "Plane-wave PAW DFT in our DFT code, at 0 K, without vibrations or spin–orbit coupling. The cell is a periodic bicrystal of 116 atoms, with two equivalent boundaries about 13 Å apart. r²SCAN relaxed its atoms (to 0.01 eV/Å, from a shaken start in place of the program's test for saddles) and its third vector, with the other two held at r²SCAN's bulk lattice. The boundary's energy is the bicrystal's excess over the perfect crystal, on the same k-points in the plane. The work of separation is the energy to part one boundary into two faces in the same repeat, so it has no plastic work and no larger reconstruction. The faces are as the cut leaves them, and may keep part of the boundary. r²SCAN relaxed the faces on a coarser mesh, and their energy is on the bicrystal's. The values in PBEsol and RPBE are single points on r²SCAN's structures, scaled evenly to each method's own bulk volume. The bicrystal's mesh has 68 k-points, a Gaussian smearing of 0.15 eV is extrapolated to none, and the smooth cutoff's middle is 510 eV in r²SCAN, 480 eV in PBEsol and 480 eV in RPBE. The search for lower electronic states was on for these energies.", "search": "Potentials only proposed the structures. 4,202 trials, many with annealing, varied the grains' slide and the boundary's number of atoms, in repeats of up to 2 coincidence cells, at the crystal's own composition. Most ran on the learned potential NEP89, and the learned potential PET-MAD ranked the best. The first two searches, which were independent, did not end on the same energy. r²SCAN relaxed 3 candidates, and this is the lowest that ended soundly, or the simplest within 0.003 J/m² plus 0.7% of it. The cut is the weakest that the potential found among 99 flat and wavy ones, with the two weakest compared in r²SCAN.", "lab_check": "Our energies of conducting compounds' boundaries have no lab check, as we found no usable measurement.", "our_tests": "These are of samples from all our crystals. Of 62 boundaries searched again, about three times as long and from other seeds, 4 fell by 3 to 5% in energy and no other by over 1%. In 30, grains 1.7 times as thick changed the energy by 1.3% on average (at most 6.5%), and the excess volume by 0.03 Å (10% of its mean). Relaxing 13 again, with no symmetry and the program's own tolerances and test for saddles, left 12 within 0.5%, while one grain of the other transformed. On six, VASP's r²SCAN was within 3% of our DFT code's in the work of separation, and in the energy within 4%, or 0.003 J/m² for a twin of 0.02.", "doubts": ["Its work of separation is an upper bound, as a larger repeat or a further search may find a weaker cut.", "Some of these results are doubtful; see the notes after them."], "geometry": {"relation": "The upper grain is the lower one turned by 180° about the boundary's normal.", "disorientation_deg": 65, "lower_grain's_directions": {"x": "[11-2-6]"}, "r²SCAN_lattice_constants_A": [2.937, 2.937, 2.885], "in_series": ["twins by 180° about the boundary's normal"]}, "boundary_energy_J_m2": {"r²SCAN": 3.22, "PBEsol": 3.187, "RPBE": 2.737}, "work_of_separation_J_m2": {"r²SCAN": 3.74, "PBEsol": 4.08, "RPBE": 2.94}, "agreement": "The methods agree on the sign of the boundary's energy, and span 15% of r²SCAN's value. The methods agree on the sign of the work of separation, and span 30% of r²SCAN's value.", "r²SCAN_plain_faces": {"about": "r²SCAN relaxed the perfect crystal's slab, 14 Å thick or more and in its smallest repeat, at the flat cut on this plane that the potential found weakest. Where the grains' planes differ, it's the mean of their two slabs. The work to those faces is the work of that cleaving less the boundary's energy.", "work_of_cleaving_the_perfect_crystal_J_m2": 6.9, "work_of_separation_to_those_faces_J_m2": 3.68}, "r²SCAN_form": {"about": "A bond joins unlike atoms within 2.78 Å, so any between like atoms go uncounted. An atom is disturbed if its nearest shells, of twelve or more atoms, lie, as a root mean square, over a tenth of the shortest bond from their places in either grain. A hole's radius is the distance from its middle to the nearest nucleus. Counts are for one boundary.", "excess_volume_A3_per_A2": 0.53, "repeat_in_coincidence_cells": 1, "repeat's_area_A2": 50.1, "the_boundary's_plane_is": "no mirror or glide plane", "disturbed_atoms_per_nm2": 53.9, "net_bonds_missing_per_nm2": 22.0, "bonds_cut_in_separation_per_nm2": 20.0, "shortest_distances_A": {"bicrystal": {"N–N": 2.62, "N–Ta": 1.99, "Ta–Ta": 2.81}, "bulk": {"N–N": 2.88, "N–Ta": 2.23, "Ta–Ta": 2.88}}, "roomiest_hole's_radius_A": {"bicrystal": 2.3, "bulk": 1.84}}, "r²SCAN_sites": {"about": "The 12 most disturbed of the boundary's unlike sites, and then the bulk's.", "columns": ["element", "height_over_the_boundary_A", "in_each_repeat", "bonds", "shortest_bond_A", "mean_bond_A", "voronoi_volume_A3", "bader_charge_e"], "rows": [["N", -0.59, 1, 5, 1.99, 2.09, 10.4, -1.69], ["Ta", -0.15, 1, 3, 1.99, 2.13, 14.0, 1.12], ["N", -1.54, 1, 5, 2.0, 2.13, 10.5, -1.72], ["Ta", -0.41, 1, 4, 2.05, 2.16, 14.6, 1.52], ["Ta", -0.3, 1, 5, 2.0, 2.11, 11.6, 1.85], ["N", 0.04, 1, 4, 2.01, 2.1, 12.7, -1.63], ["Ta", 1.3, 1, 5, 2.12, 2.24, 13.4, 1.46], ["N", -1.05, 1, 5, 2.12, 2.17, 11.5, -1.66], ["Ta", 1.69, 1, 5, 2.1, 2.22, 12.8, 1.71], ["N", 0.34, 1, 5, 2.21, 2.25, 12.3, -1.66], ["N", 1.34, 1, 5, 2.05, 2.16, 11.3, -1.71], ["Ta", -2.2, 1, 5, 2.13, 2.19, 12.0, 1.69], ["Ta", "bulk", null, 6, 2.23, 2.23, 10.8, 1.66], ["N", "bulk", null, 6, 2.23, 2.23, 10.8, -1.66]]}, "r²SCAN_other_forms": [{"repeat_in_coincidence_cells": 1, "boundary_energy_J_m2": 3.413, "excess_volume_A3_per_A2": 0.7}, {"repeat_in_coincidence_cells": 1, "boundary_energy_J_m2": 3.507, "excess_volume_A3_per_A2": 0.5}], "r²SCAN_structure": {"about": "The relaxed bicrystal, in Cartesian Å. One boundary lies at z = 12.99, and the other at about 0.", "cell": [[6.474, 0.0, 0.0], [0.666, 7.741, 0.0], [0.0, 0.0, 25.986]], "atoms": ["N 1.51 6.91 0.04", "N 4.78 4.58 0.34", "Ta 6.72 5.47 0.92", "Ta 3.54 2.95 1.30", "N 5.54 7.23 1.34", "Ta 0.43 0.39 1.69", "N 2.21 4.76 1.76", "N 5.51 2.18 2.17", "Ta 4.20 5.70 2.18", "Ta 0.98 3.17 2.65", "N 2.88 7.43 2.65", "N 6.14 4.95 2.98", "Ta 4.22 0.65 3.00", "N 2.94 2.44 3.38", "Ta 1.64 5.90 3.50", "N 6.83 7.68 3.83", "Ta 4.89 3.37 3.89", "N 3.60 5.17 4.27", "Ta 1.65 0.87 4.34", "N 0.35 2.65 4.72", "Ta 5.54 6.12 4.77", "N 3.60 0.16 5.13", "Ta 2.32 3.60 5.21", "N 1.02 5.38 5.56", "Ta 5.55 1.09 5.63", "N 4.27 2.88 5.99", "Ta 2.99 6.33 6.07", "N 1.03 0.37 6.42", "Ta 6.22 3.82 6.49", "N 4.94 5.60 6.85", "Ta 2.98 1.32 6.93", "N 1.70 3.10 7.28", "Ta 6.88 6.55 7.35", "N 4.93 0.59 7.72", "Ta 3.66 4.04 7.79", "N 2.38 5.83 8.14", "Ta 0.40 1.53 8.21", "N 5.60 3.32 8.58", "Ta 4.33 6.77 8.66", "N 2.35 0.82 9.00", "Ta 1.09 4.28 9.06", "N 6.27 6.06 9.43", "Ta 4.30 1.74 9.55", "N 3.03 3.54 9.85", "Ta 1.75 6.99 9.93", "N 6.31 1.00 10.20", "Ta 5.02 4.49 10.37", "N 3.74 6.27 10.72", "Ta 1.64 1.98 10.79", "N 0.58 3.81 11.08", "Ta 5.71 7.30 11.33", "N 3.47 1.07 11.45", "Ta 2.47 4.71 11.63", "N 1.23 6.40 11.95", "N 4.47 4.39 12.40", "Ta 2.96 7.44 12.59", "Ta 4.36 2.36 12.69", "Ta 6.33 4.93 12.85", "N 5.63 0.83 13.03", "N 2.36 3.16 13.34", "Ta 0.42 2.27 13.91", "Ta 3.60 4.79 14.29", "N 1.60 0.51 14.34", "Ta 6.71 7.35 14.68", "N 4.93 2.98 14.75", "N 1.63 5.56 15.16", "Ta 2.94 2.04 15.18", "Ta 6.16 4.57 15.64", "N 4.26 0.31 15.64", "N 1.00 2.79 15.97", "Ta 2.92 7.09 16.00", "N 4.20 5.31 16.37", "Ta 5.50 1.84 16.49", "N 0.31 0.06 16.83", "Ta 2.25 4.37 16.89", "N 3.54 2.57 17.26", "Ta 5.49 6.87 17.33", "N 6.79 5.09 17.71", "Ta 1.60 1.62 17.76", "N 3.54 7.58 18.12", "Ta 4.82 4.14 18.20", "N 6.12 2.36 18.56", "Ta 1.59 6.65 18.62", "N 2.87 4.86 18.98", "Ta 4.15 1.41 19.06", "N 6.11 7.37 19.41", "Ta 0.92 3.92 19.48", "N 2.20 2.14 19.85", "Ta 4.16 6.42 19.92", "N 5.44 4.64 20.27", "Ta 0.26 1.19 20.34", "N 2.21 7.15 20.71", "Ta 3.48 3.70 20.78", "N 4.76 1.91 21.13", "Ta 6.74 6.21 21.20", "N 1.54 4.42 21.57", "Ta 2.81 0.97 21.66", "N 4.79 6.92 21.99", "Ta 6.05 3.47 22.05", "N 0.87 1.69 22.42", "Ta 2.84 6.00 22.55", "N 4.11 4.21 22.84", "Ta 5.39 0.75 22.92", "N 0.83 6.74 23.19", "Ta 2.12 3.25 23.36", "N 3.40 1.47 23.71", "Ta 5.50 5.76 23.78", "N 6.56 3.93 24.08", "Ta 1.43 0.44 24.33", "N 3.67 6.67 24.44", "Ta 4.67 3.03 24.62", "N 5.91 1.35 24.94", "N 2.67 3.35 25.39", "Ta 4.18 0.30 25.58", "Ta 2.78 5.38 25.68", "Ta 0.81 2.81 25.84"]}, "notes_on_the_results": {"doubts": ["Few or none of the search's random starts led straight to this form, so a lower one may well exist.", "In r²SCAN the cleaved cell is spin-polarised."]}, "run_times": ["search for the boundary's low forms, on the learned potential NEP89 (in LAMMPS) and the learned potential PET-MAD, 4 runs: 1,127 to 1,647 s each on 16 vCPUs (AMD EPYC).", "r²SCAN relaxation of the bulk, in our DFT code (2 atoms): 33 s on 16 vCPUs (AMD EPYC).", "r²SCAN relaxation of one form of the boundary, with single points of it and of the perfect crystal, in our DFT code, 3 runs (112 to 116 atoms): 2,758 to 4,097 s each on 16 vCPUs (Intel Xeon).", "r²SCAN single points of the bicrystal and the perfect crystal, in our DFT code (116 atoms): 4,594 s on 32 vCPUs (AMD EPYC 9755).", "search for the weakest cut, on the learned potential PET-MAD (116 atoms): 134 s on 16 vCPUs (AMD EPYC).", "r²SCAN relaxation and single point of the cleaved cell, in our DFT code, 2 runs (66 to 116 atoms): 2,744 to 9,817 s each on 32 vCPUs (AMD EPYC).", "r²SCAN relaxation and single point of the cleaved cell, in our DFT code, in which at least one calculation stopped for want of memory (116 atoms): 8,748 s on 32 vCPUs (AMD EPYC 9755).", "r²SCAN relaxation and single point of the cleaved cell, in our DFT code (116 atoms): 280 s on one H100.", "PBEsol relaxation of the bulk, in our DFT code (2 atoms): 27 s on 16 vCPUs (AMD EPYC).", "PBEsol single points of the bicrystal and the perfect crystal, in our DFT code, in which at least one calculation stopped for want of memory: 381 s on 16 vCPUs (Intel Xeon).", "PBEsol single points of the bicrystal and the perfect crystal, in our DFT code (116 atoms): 1,179 s on 32 vCPUs (AMD EPYC).", "PBEsol single point of the cleaved cell, in our DFT code (116 atoms): 48 s on one H100.", "RPBE relaxation of the bulk, in our DFT code (2 atoms): 26 s on 16 vCPUs (AMD EPYC).", "RPBE single points of the bicrystal and the perfect crystal, in our DFT code, in which at least one calculation stopped for want of memory: 261 s on 16 vCPUs (Intel Xeon).", "RPBE single points of the bicrystal and the perfect crystal, in our DFT code (116 atoms): 1,596 s on 32 vCPUs (Intel Xeon).", "RPBE single point of the cleaved cell, in our DFT code, in which at least one calculation stopped for want of memory: 881 s on 32 vCPUs (AMD EPYC).", "RPBE single point of the cleaved cell, in our DFT code (116 atoms): 98 s on one H100.", "r²SCAN single points of the bicrystal and the perfect crystal, in our DFT code, 2 runs (112 atoms): 118 to 123 s each on one H100.", "search for the perfect crystal's weakest flat cut, on the learned potential PET-MAD (66 atoms): 46 s on 8 vCPUs (AMD EPYC).", "r²SCAN relaxation and single point of the cleaved cell, in our DFT code, in which at least one calculation stopped for want of memory (66 atoms): 6,769 s on 16 vCPUs (Intel Xeon)."]}